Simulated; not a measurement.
{"material": "amorphous Si₆₂Al₃₁Y₇ oxynitride with 26% N", "family": "silicate, aluminate and oxynitride glasses", "design": {"Al": 31, "Mg": 0, "Sr": 0, "La": 0, "Y": 7, "Sc": 0, "Ta": 0, "Ti": 0, "nitrogen": 26}, "nominal_atomic_percent": {"Si": 23.83, "Al": 11.91, "Y": 2.69, "O": 45.56, "N": 16.01}, "method": "One small cell of this glass, which a learned potential quenched from the melt. r²SCAN in the DFT code relaxed the atoms without spin, in a cell whose volume the potential had set, and HSE06 was run on the result. A gap lies between a cell's highest filled and lowest empty levels at Γ, so tail and defect states count. The formation energy is from the elements' crystals and O₂ and N₂ molecules, with no correction. The quench is many orders of magnitude faster than any real melt's, and the glass has no hydrogen or pores, so a deposited film may be denser or lighter. This composition may crystallise, unmix or lose nitrogen when it is really melted.", "check_against_measurements": "None of these values has been checked against measurements.", "atoms_in_the_cell": {"Al": 9, "N": 13, "O": 37, "Si": 20, "Y": 2}, "shows_crystalline_order": false, "formation_energy_ev_per_atom": -2.474, "r2scan_gap_ev": 3.838, "hse06_gap_ev": 4.747, "relaxation": {"converged": true, "steps": 5, "energy_change_ev": -0.08, "largest_force_left_ev_per_angstrom": 0.042}, "structure_from_the_learned_potential": {"cubic_cell_side_angstrom": 10.093, "positions_angstrom": {"Al": [[5.324, 1.973, 1.437], [7.73, 8.452, 2.785], [8.316, 1.648, 2.763], [2.667, 5.504, 0.966], [7.162, 8.009, 9.563], [2.873, 1.004, 9.552], [4.633, 9.637, 3.442], [0.302, 2.64, 4.273], [3.597, 2.086, 3.852]], "N": [[7.832, 7.244, 4.265], [1.165, 4.403, 1.299], [3.578, 7.647, 7.199], [9.141, 1.965, 7.353], [4.737, 6.436, 4.884], [0.979, 7.774, 8.66], [8.31, 7.609, 8.182], [2.956, 9.213, 9.15], [8.675, 2.095, 4.503], [5.436, 7.432, 9.219], [6.263, 5.397, 2.857], [1.239, 9.107, 6.221], [5.244, 5.197, 7.473]], "O": [[2.089, 7.128, 0.985], [7.615, 0.135, 6.076], [4.512, 3.537, 4.151], [9.816, 5.624, 9.435], [1.821, 1.407, 8.201], [6.641, 2.681, 6.321], [4.377, 1.081, 2.632], [1.038, 3.711, 7.388], [6.971, 2.093, 1.827], [1.889, 6.597, 4.137], [0.111, 6.139, 6.791], [9.964, 2.393, 2.375], [4.71, 1.254, 9.962], [4.58, 3.534, 1.562], [6.425, 5.216, 0.072], [7.438, 7.366, 1.234], [3.629, 5.612, 2.556], [2.166, 1.839, 0.799], [0.962, 9.462, 0.928], [5.27, 9.874, 7.967], [8.667, 5.077, 1.611], [8.767, 10.029, 2.39], [7.034, 5.113, 5.503], [6.942, 9.691, 9.957], [0.508, 4.322, 4.92], [3.346, 0.515, 4.795], [6.267, 9.282, 3.207], [2.69, 5.296, 6.314], [7.744, 4.25, 7.964], [3.624, 8.294, 3.147], [1.162, 1.659, 5.644], [9.775, 7.916, 2.638], [6.93, 1.954, 8.894], [2.009, 2.658, 3.349], [3.747, 5.306, 9.736], [9.199, 3.14, 9.87], [1.047, 10.064, 3.613]], "Si": [[6.482, 6.193, 4.415], [6.59, 4.269, 6.801], [8.268, 2.821, 8.561], [6.057, 0.636, 9.14], [1.379, 2.768, 1.802], [2.054, 8.429, 7.516], [0.208, 9.401, 2.371], [1.746, 0.124, 5.1], [7.139, 5.733, 1.434], [7.976, 1.705, 5.973], [4.093, 6.125, 6.482], [4.439, 8.509, 8.428], [1.73, 8.321, 0.003], [1.13, 4.918, 6.335], [9.753, 4.508, 0.468], [5.183, 5.741, 9.164], [0.752, 2.118, 7.259], [4.832, 4.449, 2.846], [3.42, 6.832, 3.747], [9.74, 6.764, 8.316]], "Y": [[10.051, 5.997, 3.457], [8.666, 8.455, 6.129]]}}, "structure_relaxed_by_dft": {"cubic_cell_side_angstrom": 10.093, "positions_angstrom": {"Al": [[5.323, 2.009, 1.43], [7.721, 8.442, 2.784], [8.3, 1.64, 2.753], [2.677, 5.494, 0.949], [7.176, 8.014, 9.564], [2.878, 0.995, 9.543], [4.644, 9.639, 3.401], [0.291, 2.627, 4.274], [3.609, 2.091, 3.865]], "N": [[7.837, 7.258, 4.265], [1.176, 4.379, 1.281], [3.586, 7.641, 7.219], [9.144, 1.979, 7.333], [4.73, 6.459, 4.876], [0.982, 7.78, 8.665], [8.321, 7.605, 8.18], [2.956, 9.21, 9.157], [8.665, 2.083, 4.491], [5.45, 7.433, 9.239], [6.248, 5.397, 2.861], [1.247, 9.119, 6.237], [5.256, 5.21, 7.466]], "O": [[2.076, 7.111, 0.973], [7.581, 0.146, 6.095], [4.525, 3.539, 4.16], [9.832, 5.627, 9.445], [1.819, 1.4, 8.209], [6.647, 2.697, 6.314], [4.395, 1.106, 2.635], [1.068, 3.702, 7.392], [6.967, 2.113, 1.818], [1.851, 6.642, 4.151], [0.129, 6.133, 6.81], [9.972, 2.369, 2.364], [4.724, 1.262, 9.963], [4.543, 3.557, 1.561], [6.404, 5.191, 0.081], [7.438, 7.348, 1.232], [3.599, 5.619, 2.571], [2.174, 1.814, 0.809], [0.959, 9.446, 0.942], [5.269, 9.863, 7.981], [8.661, 5.058, 1.611], [8.774, 10.012, 2.407], [7.034, 5.116, 5.492], [6.96, 9.7, 9.963], [0.508, 4.323, 4.926], [3.349, 0.528, 4.792], [6.272, 9.292, 3.18], [2.701, 5.3, 6.312], [7.747, 4.257, 7.959], [3.615, 8.307, 3.142], [1.158, 1.655, 5.641], [9.783, 7.881, 2.613], [6.932, 1.957, 8.883], [2.015, 2.664, 3.35], [3.737, 5.314, 9.706], [9.193, 3.146, 9.858], [1.041, 10.028, 3.631]], "Si": [[6.488, 6.204, 4.412], [6.593, 4.284, 6.795], [8.269, 2.821, 8.547], [6.063, 0.627, 9.136], [1.384, 2.748, 1.804], [2.063, 8.441, 7.528], [0.207, 9.372, 2.384], [1.762, 0.119, 5.106], [7.123, 5.723, 1.433], [7.966, 1.708, 5.965], [4.1, 6.127, 6.476], [4.445, 8.498, 8.444], [1.725, 8.318, 0.007], [1.139, 4.915, 6.337], [9.755, 4.504, 0.463], [5.184, 5.745, 9.162], [0.757, 2.115, 7.262], [4.808, 4.458, 2.856], [3.39, 6.849, 3.751], [9.748, 6.762, 8.316]], "Y": [[10.02, 5.982, 3.464], [8.669, 8.488, 6.146]]}}, "run_times": ["a learned potential's quench at 7 K/ps in LAMMPS, 4 melts to a run, 4 runs (398 to 401 atoms): 4,407 to 5,188 s each on 4 vCPUs (AMD EPYC).", "a learned potential's quench of 6 small cells in LAMMPS (81 atoms): 313 s on 4 vCPUs (AMD EPYC).", "r²SCAN relaxation, 6 runs (78 to 83 atoms): 20 to 56 s each on 16 vCPUs (AMD EPYC, Intel Xeon).", "r²SCAN single point, 6 runs (78 to 83 atoms): 7 to 10 s each on 16 vCPUs (AMD EPYC, Intel Xeon).", "HSE06 single point, 6 runs (78 to 83 atoms): 17 to 35 s each on 16 vCPUs (AMD EPYC, Intel Xeon)."]}